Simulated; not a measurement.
{"series": "Paramagnetic pairs with Al on a site of Ga in crystalline InGaZnO₄, with Ga and Zn ordered in rows, at the charge 0", "what_changes": "its partner (a small v is a vacancy)", "about": "These values are gathered from the members' own records, and the series may have further members that aren't given here. A pair of members is compared in the methods that have both. The methods disagree on it if two put it in opposite orders, each by more than any stated margin, and it's otherwise too close to tell if one is within that margin. Signs are counted likewise. A percentage is null where the mean size is within the margin. Agreement between methods doesn't show that they're right.", "quantities": [{"quantity": "the principal hyperfine coupling of ⁶⁹Ga, for the shell and along the axis where it's largest in HSE06, in MHz", "methods_and_checks": ["These are calculated by DFT in VASP, in HSE06, a dielectric-dependent PBE0, r²SCAN and PBEsol, all at HSE06's static structure, with no spin–orbit coupling. Even in the hybrids, a small isotropic part can be off by tens of per cent or more for that reason, as each record's tests on radicals show. Each cell has one k-point. For the same spin density a coupling goes as 1/S. Against measured couplings, HSE06's median error in size was 7% for nuclei other than transition-metal guests' own, which passed our check, and 39% for those, which missed it: d³ and d⁵ ions were too small, and the d⁷ and d⁸ ions of Co, Ni and Cu too large."], "members": [{"member": "F_i, S = 1/2", "HSE06": -88.9, "DD-PBE0": -88.3, "r²SCAN": -84.0, "PBEsol": -70.3}, {"member": "Zn_Ga, S = 1/2", "HSE06": -4.55, "DD-PBE0": -4.49, "r²SCAN": -5.0, "PBEsol": -5.62}], "agreement": {"margin": 1.0, "all methods": {"on_each_member's_sign": {"agree": 2, "disagree": 0}, "on_each_pair's_order": {"agree": 1, "disagree": 0}}, "DD-PBE0 against HSE06": {"on_each_member's_sign": {"agree": 2, "disagree": 0}, "on_each_pair's_order": {"agree": 1, "disagree": 0}, "mean_difference": 0.33, "mean_absolute_difference_as_percent_of_the_mean_size": 0.7, "mean_absolute_difference_in_changes_between_members_as_percent_of_their_mean_size": 0.6}, "r²SCAN against HSE06": {"on_each_member's_sign": {"agree": 2, "disagree": 0}, "on_each_pair's_order": {"agree": 1, "disagree": 0}, "mean_difference": 2.23, "mean_absolute_difference_as_percent_of_the_mean_size": 5.7, "mean_absolute_difference_in_changes_between_members_as_percent_of_their_mean_size": 6.3}, "PBEsol against HSE06": {"on_each_member's_sign": {"agree": 2, "disagree": 0}, "on_each_pair's_order": {"agree": 1, "disagree": 0}, "mean_difference": 8.77, "mean_absolute_difference_as_percent_of_the_mean_size": 21.0, "mean_absolute_difference_in_changes_between_members_as_percent_of_their_mean_size": 23.3}}}, {"quantity": "the principal hyperfine coupling of ¹¹⁵In, for the shell and along the axis where it's largest in HSE06, in MHz", "methods_and_checks": ["These are calculated by DFT in VASP, in HSE06, a dielectric-dependent PBE0, r²SCAN and PBEsol, all at HSE06's static structure, with no spin–orbit coupling. Even in the hybrids, a small isotropic part can be off by tens of per cent or more for that reason, as each record's tests on radicals show. Each cell has one k-point. For the same spin density a coupling goes as 1/S. Against measured couplings, HSE06's median error in size was 7% for nuclei other than transition-metal guests' own, which passed our check, and 39% for those, which missed it: d³ and d⁵ ions were too small, and the d⁷ and d⁸ ions of Co, Ni and Cu too large."], "members": [{"member": "F_i, S = 1/2", "HSE06": -6.47, "DD-PBE0": -6.34, "r²SCAN": -8.22, "PBEsol": -7.86}, {"member": "Zn_Ga, S = 1/2", "HSE06": -15.5, "DD-PBE0": -15.0, "r²SCAN": -17.3, "PBEsol": -11.0}], "agreement": {"margin": 1.0, "all methods": {"on_each_member's_sign": {"agree": 2, "disagree": 0}, "on_each_pair's_order": {"agree": 1, "disagree": 0}}, "DD-PBE0 against HSE06": {"on_each_member's_sign": {"agree": 2, "disagree": 0}, "on_each_pair's_order": {"agree": 1, "disagree": 0}, "mean_difference": 0.315, "mean_absolute_difference_as_percent_of_the_mean_size": 2.9, "mean_absolute_difference_in_changes_between_members_as_percent_of_their_mean_size": 4.1}, "r²SCAN against HSE06": {"on_each_member's_sign": {"agree": 2, "disagree": 0}, "on_each_pair's_order": {"agree": 1, "disagree": 0}, "mean_difference": -1.78, "mean_absolute_difference_as_percent_of_the_mean_size": 16.2, "mean_absolute_difference_in_changes_between_members_as_percent_of_their_mean_size": 0.6}, "PBEsol against HSE06": {"on_each_member's_sign": {"agree": 2, "disagree": 0}, "on_each_pair's_order": {"agree": 1, "disagree": 0}, "mean_difference": 1.55, "mean_absolute_difference_as_percent_of_the_mean_size": 26.8, "mean_absolute_difference_in_changes_between_members_as_percent_of_their_mean_size": 65.2}}}, {"quantity": "the principal hyperfine coupling of ¹⁷O, for the shell and along the axis where it's largest in HSE06, in MHz", "methods_and_checks": ["These are calculated by DFT in VASP, in HSE06, a dielectric-dependent PBE0, r²SCAN and PBEsol, all at HSE06's static structure, with no spin–orbit coupling. Even in the hybrids, a small isotropic part can be off by tens of per cent or more for that reason, as each record's tests on radicals show. Each cell has one k-point. For the same spin density a coupling goes as 1/S. Against measured couplings, HSE06's median error in size was 7% for nuclei other than transition-metal guests' own, which passed our check, and 39% for those, which missed it: d³ and d⁵ ions were too small, and the d⁷ and d⁸ ions of Co, Ni and Cu too large."], "members": [{"member": "F_i, S = 1/2", "HSE06": -268.0, "DD-PBE0": -267.0, "r²SCAN": -282.0, "PBEsol": -192.0}, {"member": "Zn_Ga, S = 1/2", "HSE06": -288.0, "DD-PBE0": -288.0, "r²SCAN": -263.0, "PBEsol": -149.0}], "agreement": {"margin": 1.0, "all methods": {"on_each_member's_sign": {"agree": 2, "disagree": 0}, "on_each_pair's_order": {"agree": 0, "disagree": 1}}, "DD-PBE0 against HSE06": {"on_each_member's_sign": {"agree": 2, "disagree": 0}, "on_each_pair's_order": {"agree": 1, "disagree": 0}, "mean_difference": 0.5, "mean_absolute_difference_as_percent_of_the_mean_size": 0.2, "mean_absolute_difference_in_changes_between_members_as_percent_of_their_mean_size": 5.0}, "r²SCAN against HSE06": {"on_each_member's_sign": {"agree": 2, "disagree": 0}, "on_each_pair's_order": {"agree": 0, "disagree": 1}, "mean_difference": 5.5, "mean_absolute_difference_as_percent_of_the_mean_size": 7.0, "mean_absolute_difference_in_changes_between_members_as_percent_of_their_mean_size": 195.0}, "PBEsol against HSE06": {"on_each_member's_sign": {"agree": 2, "disagree": 0}, "on_each_pair's_order": {"agree": 0, "disagree": 1}, "mean_difference": 108.0, "mean_absolute_difference_as_percent_of_the_mean_size": 38.7, "mean_absolute_difference_in_changes_between_members_as_percent_of_their_mean_size": 315.0}}}, {"quantity": "the principal hyperfine coupling of ⁶⁷Zn, for the shell and along the axis where it's largest in HSE06, in MHz", "methods_and_checks": ["These are calculated by DFT in VASP, in HSE06, a dielectric-dependent PBE0, r²SCAN and PBEsol, all at HSE06's static structure, with no spin–orbit coupling. Even in the hybrids, a small isotropic part can be off by tens of per cent or more for that reason, as each record's tests on radicals show. Each cell has one k-point. For the same spin density a coupling goes as 1/S. Against measured couplings, HSE06's median error in size was 7% for nuclei other than transition-metal guests' own, which passed our check, and 39% for those, which missed it: d³ and d⁵ ions were too small, and the d⁷ and d⁸ ions of Co, Ni and Cu too large."], "members": [{"member": "F_i, S = 1/2", "HSE06": -22.3, "DD-PBE0": -22.2, "r²SCAN": -22.8, "PBEsol": -18.9}, {"member": "Zn_Ga, S = 1/2", "HSE06": -20.7, "DD-PBE0": -20.6, "r²SCAN": -23.4, "PBEsol": -16.9}], "agreement": {"margin": 1.0, "all methods": {"on_each_member's_sign": {"agree": 2, "disagree": 0}, "on_each_pair's_order": {"agree": 0, "disagree": 0, "too_close_to_tell": 1}}, "DD-PBE0 against HSE06": {"on_each_member's_sign": {"agree": 2, "disagree": 0}, "on_each_pair's_order": {"agree": 1, "disagree": 0}, "mean_difference": 0.1, "mean_absolute_difference_as_percent_of_the_mean_size": 0.5, "mean_absolute_difference_in_changes_between_members_as_percent_of_their_mean_size": 0.0}, "r²SCAN against HSE06": {"on_each_member's_sign": {"agree": 2, "disagree": 0}, "on_each_pair's_order": {"agree": 0, "disagree": 0, "too_close_to_tell": 1}, "mean_difference": -1.6, "mean_absolute_difference_as_percent_of_the_mean_size": 7.4, "mean_absolute_difference_in_changes_between_members_as_percent_of_their_mean_size": 137.5}, "PBEsol against HSE06": {"on_each_member's_sign": {"agree": 2, "disagree": 0}, "on_each_pair's_order": {"agree": 1, "disagree": 0}, "mean_difference": 3.6, "mean_absolute_difference_as_percent_of_the_mean_size": 16.7, "mean_absolute_difference_in_changes_between_members_as_percent_of_their_mean_size": 25.0}}}]}